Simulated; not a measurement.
{"material": "Fd-3m LiZn(111) on P-3m1 SnSe₂(0001)", "family": "metals on semiconductors and insulators", "design": {"substrate": "SnSe2", "film": "LiZn", "fit": 1}, "method": "Our DFT code. r²SCAN+rVV10 with PAW at 480 eV and a dipole correction, on two stoichiometric slabs that meet at one interface, in vacuum. A metal's slab is about 12 Å thick, and another's about 18 to 22 Å, or less in the densest crystals. The learned potential PET-MAD, with D3, thins the strained film, relaxes each slab's far face, and searches the placings of a few stored endings. It moves a magnetic metal, and some other magnets, only as a whole, and those thin as a usual metal does. For up to three pairs of endings, DFT then relaxes up to 6 Å on each side of the interface, with the rest of the film rigid, and the same atoms of each slab alone. The values are those of the pair with the highest work of separation less the cost of its two cuts, which is the potential's less what the bare slabs gain in DFT. Band edges are the unstrained bulk crystals' in HSE06, plus spin–orbit shifts from r²SCAN in VASP where an element is as heavy as Cu (in a magnet, only with Se, Br, Te or I). They are lined up by the atoms' potentials in each slab's middle, and followed to the interface along any field there. Where a metal's carriers enter r²SCAN's own bands, they are read just behind the relaxed atoms. The crystals were relaxed once beforehand in VASP's r²SCAN+rVV10, and PET-MAD ranked their faces.", "check_against_measurements": {"summary": "The barriers were compared with published measurements on 249 pairs, whatever face was measured and with a pair's two barriers related by its measured gap, and were 0.45 eV off for electrons and 0.53 for holes (root mean square), with the largest misses on wide gaps. Their differences between two substrates under one metal beat predicting none, though for electrons only narrowly without the gaps of over 5 eV, but those between two metals on one substrate didn't: they were 0.44 eV off against 0.38, though 70% of those measured at 0.2 eV or more had the right sign. The works were compared with those of 62 pairs, mostly from liquid drops on ceramics or glass and then raised by 28% (the median by which the solid metals' calculated surface energies exceed their liquids' measured surface tensions), and were 0.76 J/m² too high on average, most of all on nitrides, SiC and diamond, and their differences were worse than predicting none (1.04 against 0.54 J/m²). The dipole is unchecked. Where two metals' barriers were calculated to differ by 0.65 eV or more, the measured difference was typically a third of that, so a ranking of metals is the calculation's, and may not hold in real contacts. The 25 electron barriers that were calculated at 0.6 eV or less, with 1.5 eV or more for holes, were 0.5 eV too low on average. About a fifth of the library was added after this comparison: most of its magnets, ordered alloys and semimetals, every crystal of over 24 atoms, and those with Pr, Nd or a noble gas. Eleven electron barriers with those metals, seven of them Cr's, were then 0.77 eV off, or 0.43 without Cr on BN, which was 2.2 eV too low. Three more were stopped unfinished.", "properties": {"electron barrier": {"bar": "missed, with an error in a change of substrate of 0.63 eV, against a bar of 0.40 and 1.31 for predicting no change", "least_change_taken_as_resolved": "0.65 eV"}, "hole barrier": {"bar": "missed, with an error in a change of substrate of 0.80 eV, against a bar of 0.40 and 1.71 for predicting no change", "least_change_taken_as_resolved": "0.8 eV"}}, "failed": {"a barrier's change between two metals on one substrate": "an error of 0.44 eV, against a bar of 0.40 and 0.38 for predicting no change", "work of separation": "an error in a change of 1.04 J/m², against a bar of 0.45 and 0.54 for predicting no change"}}, "known_limit": "Against measurements of liquid metals on crystals with a gap, this method's works of separation did worse than predicting no change. They are those of ideal, clean faces, and can be many times the measured ones, above all on diamond, SiC and nitrides.", "no_result": "In the learned potential PET-MAD the two crystals' atoms mix at once, so the search found no abrupt interface.", "run_times": ["HSE06 band edges of a bulk crystal in our DFT code (3 atoms): 6 s on 16 vCPUs (AMD EPYC).", "r²SCAN+rVV10 potentials and edges of a bulk crystal in our DFT code (3 atoms): 5 s on 16 vCPUs (Intel Xeon)."]}